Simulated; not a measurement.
{"reaction": "ReCl5 + (CH3)2NNH2 → Re(CH3N(CH3)NH)Cl4 + HCl", "what": "Protolysis in the gas: the CH3N(CH3)NH of (CH3)2NNH2 takes the place of Cl on Re, and that leaves with its H.", "about": "One reaction of two uncharged molecules in the gas. The first is a precursor for atomic layer or chemical vapour deposition, a fragment of one or the product of its earlier exchanges, and the other a co-reactant, etchant, by-product or radical that it may meet. Such reactions run where doses overlap, and are only analogues of those on a surface. The reaction was listed by rule, so the same pair may react faster in another way, and its molecules may never have been made. Each is taken as a monomer, though some, such as BH3 and many of Al's, dimerise. Formulas show which atoms are joined, and no multiple bonds.", "method": {"program": "PySCF 2.15.1, in Gaussian basis sets with density fitting. Elements beyond Kr have scalar-relativistic core potentials, and lighter ones no relativity.", "search": "The learned potential OrbMol-v2 searched each molecule's shapes, conformers and spins. It sought the path from random guesses with the bonds half made, and by drawing the free molecules together, and followed each saddle down on both sides. Isomers of one complex are taken to interconvert freely.", "structures": "The lowest few forms of each molecule and the lowest path's saddles were relaxed in ωB97X-D3(BJ), in def2-TZVP with def2-SVP on C and H. So were that path's intermediates, and the reactants' complex and the deepest one where the potential binds them by over 34 kJ/mol, in one whole spin. That functional also gave the harmonic vibrations (by finite differences), the dipoles, the Mayer bond orders and the Hirshfeld charges, whose free atoms are spherical, spin-restricted Hartree–Fock ones.", "energies": "Single points on those structures in def2-TZVPD, with no counterpoise correction. ωB97M-V is the main method, and each molecule has the spin that is lowest in it. Open shells are unrestricted, and so is a singlet saddle, pair's complex or molecule with a partly filled d shell, where ωB97X-D3(BJ) finds that lower. Those states were tested for stability only in that functional, from which the others start. The d⁰ molecules of Cr, Ru and Os were tested too, unless a doubt says otherwise, but are taken as open shells only where all four functionals prefer that by 8 kJ/mol or more, since exact exchange favours it. Other singlet molecules are restricted and untested. r²SCAN has no exact exchange, and usually puts barriers too low. Spin–orbit coupling is left out, but for the levels of free O, OH and halogen atoms, which are from separate first-order PBE0 runs in our DFT code.", "thermal_terms": "Ideal gases at 1 bar, of rigid rotors with unscaled harmonic vibrations, each in one conformer. The entropy of modes under about 100 cm⁻¹ is damped by Grimme's formula. All the methods share these terms.", "rates": "Transition-state theory from the free reactants over each saddle, with Eckart's tunnelling. That is in series with their meeting, as hard spheres 5 Å across, and with the products' parting, by detailed balance with such a meeting (or for a single product, with its falling apart at kT/h). They're forward rates, in the limit of high pressure, with any complex in a steady state. An error of 10 kJ/mol changes one eightfold at 300 °C. The shared entropies' error can be tenfold too, and isn't in the spread."}, "known_errors": ["Against measurements on small molecules, ωB97M-V missed three of our five marks. Its reaction enthalpies are off by 7 kJ/mol on average (8%) in 27 cases with no transition metal, which passed, and by 20 (24%) in 14 with one, which missed. Its 16 rates of abstraction are off threefold on average, which passed. Its 12 other rates are off twentyfold, and their changes between like cases by 106%, which missed. The worst are its only two of transition metals: Ti(NMe2)4 with NH3 is ten million times too slow, for no known reason, and Fe(CO)4 with H2, which changes spin, 20,000 times too fast. Its 20 activation energies are off by 7 kJ/mol (42%), which missed. In that order CCSD(T), which lacks that Ti case, is off by 6%, 16%, elevenfold, eightfold and 21%. Four more cases have no calculated rate. Nearly all the rates are of silanes and germanes, and none is of Mo, W, Ru, Rh or Ir, nor of an exchange between centres, a silylation, an addition to an oxo or a transfer of O.", "In 47 random cases with a rate, most of them small, a separate search from other random starts gave one over ten times higher in 1 (2%), by 300,000 times, and over ten times lower in 2.", "DFT refines only the potential's lowest saddle for a stage, unless that fails. "], "molecules": {"ReCl5": {"spin": "triplet", "other_spins_over_it_kJ_mol": {"singlet, as one determinant that mixes spins (⟨S²⟩ is 1.00 in ωB97M-V), so the pure spin's gap can be twice this": {"ωB97M-V": 32.3, "PW6B95-D3(BJ)": 27.5, "PBE0-D3(BJ)": 29.9, "r²SCAN-D4": 32.7}}, "reacting_bonds": ["Re–Cl 2.29 Å, order 1.04"], "charges_e": ["Re +0.46"], "dipole_D": 0.01, "symmetry_number": 6}, "(CH3)2NNH2": {"spin": "singlet", "reacting_bonds": ["H–N 1.01 Å, order 0.99"], "dipole_D": 1.7, "symmetry_number": 1}, "Re(CH3N(CH3)NH)Cl4": {"spin": "triplet", "other_spins_over_it_kJ_mol": {"singlet, as one determinant that mixes spins (⟨S²⟩ is 0.94 in ωB97M-V), so the pure spin's gap can be twice this": {"ωB97M-V": 55.5, "PW6B95-D3(BJ)": 43.0, "PBE0-D3(BJ)": 42.2, "r²SCAN-D4": 46.1}}, "reacting_bonds": ["Re–N 1.96 Å, order 1.00; summed over that group's 2 donor atoms, 1.51"], "charges_e": ["Re +0.46"], "dipole_D": 6.57, "symmetry_number": 1}, "HCl": {"spin": "singlet", "reacting_bonds": ["H–Cl 1.28 Å, order 0.99"], "dipole_D": 1.26, "symmetry_number": 1}}, "reaction_enthalpy_at_298_K_kJ_mol": {"ωB97M-V": -83.2, "PW6B95-D3(BJ)": -71.5, "PBE0-D3(BJ)": -71.2, "r²SCAN-D4": -71.7, "range": "12.0 kJ/mol, 16% of their mean size", "signs": "agree"}, "of_which_zero_point_kJ_mol": -8.4, "reaction_entropy_at_298_K_J_mol_K": -30.9, "ωB97M-V_reaction_free_energy_at_1_bar_kJ_mol": {"100 °C": -71.4, "200 °C": -68.2, "300 °C": -65.2, "400 °C": -62.3}, "paths": [{"whole_spin": "triplet", "tries": 128, "path": "The lowest found. A lower one may exist.", "stages": [{"saddle_between": "the reactants' complex and the products' complex, by descents on the potential, whose saddle is like this one", "imaginary_mode_cm-1": "982i", "enthalpy_over_the_free_reactants_at_298_K_kJ_mol": {"ωB97M-V": -69.1, "PW6B95-D3(BJ)": -61.2, "PBE0-D3(BJ)": -69.1, "r²SCAN-D4": -71.6, "range": "10.4 kJ/mol, 15% of their mean size", "signs": "agree"}, "of_which_zero_point_kJ_mol": -5.7, "entropy_at_298_K_J_mol_K": -193.2, "parting": ["Re–Cl 2.59 Å, order 0.50", "H–N 1.36 Å, order 0.29"], "forming": ["Re–N 2.07 Å, order 0.79; summed over that group's 2 donor atoms, 1.29", "H–Cl 1.48 Å, order 0.62"], "charge_on_the_first_reactants_atoms_e": -0.43, "spin_on_them": 2.02, "structure_Å": "Re 0.00 0.00 0.00; Cl -0.06 1.38 1.81; Cl 0.13 -1.80 1.36; Cl 2.36 0.07 0.01; Cl -0.12 -1.77 -1.89; Cl -2.31 -0.18 -0.03; C -1.57 2.29 -1.68; H -1.39 3.03 -2.48; H -2.13 2.74 -0.85; H -2.12 1.43 -2.06; N -0.26 1.85 -1.15; C 0.62 2.98 -0.81; H 0.12 3.58 -0.05; H 1.56 2.60 -0.40; H 0.80 3.58 -1.72; N 0.33 0.82 -1.87; H 1.33 0.97 -2.00; H -0.12 -0.37 -2.35"}], "lowest_complexes_found": [{"what": "the reactants' complex", "enthalpy_over_the_free_reactants_at_298_K_kJ_mol": {"ωB97M-V": -130.4, "PW6B95-D3(BJ)": -118.4, "PBE0-D3(BJ)": -120.2, "r²SCAN-D4": -116.5, "range": "13.9 kJ/mol, 11% of their mean size", "signs": "agree"}, "entropy_at_298_K_J_mol_K": -191.6, "parting": ["Re–Cl 2.33 Å, order 0.95", "H–N 1.02 Å, order 0.91"], "forming": ["Re–N 2.11 Å, order 0.60; summed over that group's 2 donor atoms, 1.15", "H–Cl 2.82 Å, order 0.00"], "charge_on_the_first_reactants_atoms_e": -0.61, "spin_on_them": 2.0}]}], "rates": {"°C": [100, 200, 300, 400], "log10_rate_constant_cm3_per_molecule_and_s": {"ωB97M-V": [-9.5, -9.5, -10.0, -10.6], "PW6B95-D3(BJ)": [-9.5, -9.8, -10.6, -11.2], "PBE0-D3(BJ)": [-9.5, -9.5, -10.0, -10.6], "r²SCAN-D4": [-9.5, -9.5, -9.8, -10.4], "range": [0.0, 0.3, 0.8, 0.8]}, "ωB97M-V_log10_chance_per_collision": [0.0, -0.1, -0.6, -1.2], "ωB97M-V_limited_at_300_°C_by": "a saddle", "ωB97M-V_tunnelling_factor_at_the_highest_saddle": [1.0, 1.0, 1.0, 1.0]}, "doubts": ["An open 5d shell has strong spin–orbit coupling, which is left out, and can move these energies by tens of kJ/mol.", "Some of these results are doubtful; see the notes after them."], "notes_on_the_results": {"doubts": ["Its highest saddle lies below the free reactants in electronic energy, where transition-state theory overstates the rate. No barrier was sought on the way into the complex before it."]}, "run_times": ["search over shapes, conformers and spins, with the learned potential OrbMol-v2, 4 runs (2 to 16 atoms): 10 to 79 s each on 4 vCPUs (AMD EPYC, Intel Xeon).", "ωB97X-D3(BJ) relaxations and vibrations, and single points in four functionals, in PySCF, 2 runs (6 to 16 atoms): 3,505 to 6,929 s each on 16 vCPUs (AMD EPYC).", "ωB97X-D3(BJ) relaxations and vibrations, and single points in four functionals, in PySCF, 2 runs (2 to 12 atoms): 8 to 291 s each on 4 vCPUs (AMD EPYC).", "search for a reaction's path, with the learned potential OrbMol-v2, 2 runs (18 atoms): 280 to 287 s each on 16 vCPUs (Intel Xeon).", "ωB97X-D3(BJ) saddle search and vibrations, and single points in four functionals, in PySCF (18 atoms): 2,908 s on 16 vCPUs (AMD EPYC).", "ωB97X-D3(BJ) relaxation of a complex, its vibrations, and single points in four functionals, in PySCF (18 atoms): 3,437 s on 16 vCPUs (AMD EPYC)."]}